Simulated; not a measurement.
{"material": "F-43m ZnSe(100) on Fd-3m C(100)", "family": "junctions of semiconductors and insulators", "design": {"substrate": "C", "film": "ZnSe", "fit": 1}, "method": "One abrupt interface between two stoichiometric slabs in vacuum, at 0 K, with the film strained to the substrate. Indices are on the axes of each space group's standard setting. Each crystal was relaxed beforehand in r²SCAN+rVV10 in VASP. The learned potential PET-MAD ranked its faces and endings, and with D3 chose the arrangement, and but for magnetic metals and some other magnets set the film's thinning and inner displacements and each slab's far face, which DFT holds as they are. r²SCAN+rVV10 in our DFT code (PAW, 480 eV, dipole correction) relaxed up to 6 Å on each side of the interface, and the same atoms of each slab alone, for up to three pairs of endings. The values are those of the pair with the highest work of separation less the cost of its two cuts, which is the potential's less what the bare slabs gain in DFT. A bare slab of diamond, Si, Ge or SiC is then run again, as a single point, from parallel and opposed spins on its atoms that lack a fourth neighbour. If that lowers it by over 0.02 J/m², the joined cell is run from the same start. The bare slab is also started with 2 µB on any atom that has only two neighbours, and relaxed from that. A cell that spin lowers by over 0.005 J/m², and leaves with a force of over 0.3 eV/Å, is relaxed again with it, and each cell's lowest state counts. That is done for the first pair of endings, and for any other that trails it by less than the first's bare slabs gain plus 0.15 J/m², and their ranking then counts each joined cell's gain too. Band edges are those of the unstrained bulk crystals in HSE06, plus any spin–orbit shift, lined up by the atoms' potentials in each slab's middle, and followed to the interface along any field there. The spin–orbit shifts of ZnSe are from r²SCAN in VASP.", "check_against_measurements": {"summary": "The valence offsets were compared with published measurements on 103 pairs, whatever face was measured, and the conduction offsets on 40, many of them derived from measured gaps. They were 0.91 and 0.93 eV off (root mean square). Half of the valence offsets were within 0.38 eV, but 19 missed by over 1 eV, and the worst by 3.9 eV. Sorted afterwards, those with a face that is said to be made neutral by a partly filled plane, or with a warning of a field, did no better than predicting no change, and those with a gap of over 6 eV were about 1.2 eV off. The work and the dipole are unchecked. About a fifth of the library was added after this comparison: most of its magnets, ordered alloys and semimetals, every crystal of over 24 atoms, and those with Pr, Nd or a noble gas.", "properties": {"valence offset": {"bar": "missed, with a mean error in a change of 0.92 eV, against a bar of 0.35 and 1.76 for predicting no change", "least_change_taken_as_resolved": "0.95 eV"}, "conduction offset": {"bar": "missed, with a mean error in a change of 0.70 eV, against a bar of 0.35 and 1.42 for predicting no change", "least_change_taken_as_resolved": "0.95 eV"}}}, "known_limit": "Our DFT code often warns that a k-mesh, which is shifted off Γ, lacks the crystal's symmetry. For 107 bulk crystals with that warning, the HSE06 gaps were within 0.1 eV of VASP's. Its effect on the slabs is untested.", "warnings": ["Nothing tests how far the two crystals would react in time, or whether this interface could be grown. Other faces, endings or oxygen contents can give very different values."], "caution": "Some of these results are doubtful; see the notes after them.", "substrate": {"formula": "C", "space_group": "Fd-3m", "lattice_lengths_A": [3.559, 3.559, 3.559], "face": "(100)", "cells_in_the_ending": 1, "outer_planes_before_relaxing": "C, C at 0.9 Å, C at 1.8 Å, C at 2.7 Å", "hse06_gap_eV": 5.3, "r2scan_rvv10_gap_without_spin_orbit_coupling_eV": 4.34, "spin_orbit_coupling_included": false, "bare_ionisation_energy_eV": null, "bare_electron_affinity_eV": null}, "film": {"formula": "ZnSe", "space_group": "F-43m", "lattice_lengths_A": [5.645, 5.645, 5.645], "face": "(100)", "cells_in_the_ending": 2, "outer_planes_before_relaxing": "Se, Zn₂ at 1.4 Å, Se₂ at 2.8 Å", "on_the_relaxed_bare_face": "each element's outermost atom lies at a depth of 0.0 Å for Se and 1.7 Å for Zn", "note": "The lattice lengths are the unstrained crystal's, and the bare levels the strained film's.", "hse06_gap_eV": 2.34, "r2scan_rvv10_gap_without_spin_orbit_coupling_eV": 1.87, "spin_orbit_coupling_included": true, "bare_ionisation_energy_eV": null, "bare_electron_affinity_eV": null}, "fit": "2 cells of ZnSe(100) on 5 of C(100), with [001] along [01-3], in 31.7 Å² and 118 atoms; the film is strained by −0.3% and −0.3% in the plane and +0.4% along its normal", "values": {"valence_offset_eV": 0.08, "conduction_offset_eV": -2.89, "work_of_separation_J_per_m2": null, "shortest_distance_across_A": 1.93, "interface_dipole_eV": null, "alignment": "between types I and II, as the two valence edges are nearly level"}, "standard_errors": {}, "definitions": {"valence_offset_eV": "The film's valence edge less the substrate's.", "conduction_offset_eV": "The film's conduction edge less the substrate's.", "work_of_separation_J_per_m2": "The energy to part the interface into two relaxed slabs, with the film still strained.", "shortest_distance_across_A": "The shortest distance between an atom of the substrate and one of the film.", "interface_dipole_eV": "How far joining raises the film's levels against the substrate's, from where a common vacuum level puts them."}, "search": ["C ends, before relaxing and in one cell of its face, in C, C at 0.9 Å, C at 1.8 Å, C at 2.7 Å", "ZnSe(100) is made neutral by a partly filled outer plane, and ends, before relaxing and in 2 cells of its face, in Se, Zn₂ at 1.4 Å, Se₂ at 2.8 Å", "the far face of C, away from the interface, is capped with hydrogen, which the count of atoms includes"], "other_endings": [], "bonding": "shortest distance across 1.93 Å (Se–C, the film's atom first); contacts within 1.17 times their covalent radii and 0.7 Å of both atoms' shortest: Se–C 6.3 per nm² at 1.93–2.03 Å, Zn–C 6.3 per nm² at 2.04–2.05 Å", "structure": {"cell_A": [[2.516, 5.033, 0.0], [-5.033, 2.516, 0.0], [0.0, 0.0, 48.0]], "symbols": "C C C C C C C C C C C C C C C C H H C C C C C C C C C C C C C C C C H H C C C C C C C C C C C C C C C C H H C C C C C C C C C C C C C C C C H H C C C C C C C C C C C C C C C C H H Se Zn Zn Se Se Zn Zn Se Se Zn Zn Se Se Zn Zn Se Se Zn Zn Se Se Zn Zn Se Se Zn Zn Se", "substrate_atoms": 90, "positions_from_the_learned_potential_A": [[-2.37, 3.78, 7.56], [-2.52, 2.52, 8.39], [-1.26, 2.52, 9.29], [-1.26, 3.77, 10.18], [-2.52, 3.77, 11.06], [-2.52, 2.52, 11.95], [-1.26, 2.52, 12.84], [-1.26, 3.77, 13.73], [-2.52, 3.77, 14.62], [-2.52, 2.52, 15.51], [-1.26, 2.52, 16.4], [-1.26, 3.78, 17.28], [-2.51, 3.8, 18.19], [-2.5, 2.58, 19.05], [-1.25, 2.51, 19.94], [-0.76, 3.77, 20.73], [-2.76, 3.78, 6.54], [-1.36, 3.77, 7.31], [-2.37, 6.29, 7.56], [-2.52, 5.03, 8.39], [-1.26, 5.03, 9.29], [-1.26, 6.29, 10.18], [-2.52, 6.29, 11.06], [-2.52, 5.03, 11.95], [-1.26, 5.03, 12.84], [-1.26, 6.29, 13.73], [-2.52, 6.29, 14.62], [-2.52, 5.03, 15.51], [-1.26, 5.03, 16.4], [-1.26, 6.3, 17.29], [-2.51, 6.28, 18.22], [-2.5, 5.06, 19.15], [-1.15, 5.05, 19.99], [-0.8, 6.29, 20.85], [-2.76, 6.29, 6.54], [-1.36, 6.29, 7.31], [0.15, 1.26, 7.56], [2.51, 5.03, 8.39], [-3.78, 2.52, 9.29], [-3.77, 3.77, 10.18], [-0.0, 1.26, 11.06], [0.0, 0.0, 11.95], [-3.77, 2.52, 12.84], [-3.77, 3.77, 13.73], [-0.0, 1.26, 14.62], [0.0, 0.0, 15.51], [-3.77, 2.52, 16.4], [-3.77, 3.77, 17.29], [0.0, 1.22, 18.17], [-2.52, 7.52, 19.13], [-3.69, 2.53, 20.03], [-3.8, 3.78, 20.84], [-0.25, 1.26, 6.54], [-3.88, 3.77, 7.31], [0.15, 3.78, 7.56], [-0.01, 2.52, 8.39], [1.26, 2.52, 9.29], [1.26, 3.77, 10.18], [-0.0, 3.77, 11.06], [-0.0, 2.52, 11.95], [1.26, 2.52, 12.84], [1.26, 3.77, 13.73], [-0.0, 3.77, 14.62], [-0.0, 2.52, 15.51], [1.26, 2.52, 16.4], [1.26, 3.77, 17.29], [-0.01, 3.76, 18.14], [-0.02, 2.45, 19.01], [1.22, 2.5, 20.02], [0.72, 3.77, 20.66], [-0.25, 3.78, 6.54], [1.15, 3.77, 7.31], [-2.37, 1.26, 7.56], [-0.01, 5.03, 8.39], [1.26, 5.03, 9.29], [-1.26, 1.26, 10.18], [-0.0, 6.29, 11.06], [-0.0, 5.03, 11.95], [1.26, 5.03, 12.84], [-1.26, 1.26, 13.73], [-0.0, 6.29, 14.62], [-0.0, 5.03, 15.51], [1.26, 5.03, 16.4], [-1.26, 1.25, 17.27], [-2.52, 1.28, 18.14], [-0.01, 5.05, 18.96], [1.16, 5.02, 19.94], [-1.64, 1.25, 20.74], [-0.25, 6.29, 6.54], [-1.36, 1.26, 7.31], [1.45, 3.76, 41.46], [0.02, 3.3, 39.73], [-2.16, 6.76, 39.73], [-1.07, 5.03, 38.4], [0.18, 1.25, 38.4], [-2.95, 4.38, 36.97], [0.81, 5.68, 36.97], [1.44, 3.77, 35.56], [-2.33, 2.51, 35.56], [-0.44, 3.14, 34.14], [-1.7, 6.91, 34.14], [-1.07, 5.03, 32.72], [0.19, 1.25, 32.72], [-2.96, 4.4, 31.31], [0.82, 5.66, 31.31], [1.44, 3.77, 29.89], [-2.33, 2.51, 29.89], [-0.44, 3.14, 28.47], [-1.7, 6.91, 28.47], [-1.05, 5.03, 27.02], [0.16, 1.24, 27.09], [-3.0, 4.35, 25.7], [0.84, 5.72, 25.6], [1.48, 3.72, 24.27], [-2.38, 2.56, 24.18], [-0.47, 3.45, 22.81], [-1.63, 6.45, 22.69], [-0.11, 1.15, 22.12]], "relaxed_positions_A": [[-2.37, 3.78, 7.56], [-2.52, 2.52, 8.39], [-1.26, 2.52, 9.29], [-1.26, 3.77, 10.18], [-2.52, 3.77, 11.06], [-2.52, 2.52, 11.95], [-1.26, 2.52, 12.84], [-1.26, 3.77, 13.73], [-2.52, 3.77, 14.62], [-2.52, 2.52, 15.51], [-1.26, 2.52, 16.4], [-1.26, 3.78, 17.28], [-2.51, 3.8, 18.19], [-2.5, 2.58, 19.06], [-1.25, 2.52, 19.96], [-0.81, 3.78, 20.8], [-2.76, 3.78, 6.54], [-1.36, 3.77, 7.31], [-2.37, 6.29, 7.56], [-2.52, 5.03, 8.39], [-1.26, 5.03, 9.29], [-1.26, 6.29, 10.18], [-2.52, 6.29, 11.06], [-2.52, 5.03, 11.95], [-1.26, 5.03, 12.84], [-1.26, 6.29, 13.73], [-2.52, 6.29, 14.62], [-2.52, 5.03, 15.51], [-1.26, 5.03, 16.4], [-1.27, 6.3, 17.29], [-2.51, 6.29, 18.22], [-2.5, 5.05, 19.15], [-1.16, 5.05, 20.0], [-0.82, 6.29, 20.86], [-2.76, 6.29, 6.54], [-1.36, 6.29, 7.31], [0.15, 1.26, 7.56], [2.51, 5.03, 8.39], [-3.78, 2.52, 9.29], [-3.77, 3.77, 10.18], [-0.0, 1.26, 11.06], [0.0, 0.0, 11.95], [-3.77, 2.52, 12.84], [-3.77, 3.77, 13.73], [0.0, 1.26, 14.62], [0.0, 0.0, 15.51], [-3.77, 2.52, 16.4], [-3.77, 3.78, 17.29], [0.0, 1.23, 18.18], [-2.52, 7.52, 19.12], [-3.7, 2.52, 20.02], [-3.87, 3.79, 20.81], [-0.25, 1.26, 6.54], [-3.88, 3.77, 7.31], [0.15, 3.78, 7.56], [-0.01, 2.52, 8.39], [1.26, 2.52, 9.29], [1.26, 3.77, 10.18], [-0.0, 3.77, 11.06], [0.0, 2.52, 11.95], [1.26, 2.52, 12.84], [1.26, 3.77, 13.73], [0.0, 3.77, 14.62], [0.0, 2.52, 15.51], [1.26, 2.52, 16.4], [1.26, 3.77, 17.29], [-0.01, 3.76, 18.15], [-0.02, 2.46, 19.03], [1.21, 2.51, 19.99], [0.77, 3.77, 20.68], [-0.25, 3.78, 6.54], [1.15, 3.77, 7.31], [-2.37, 1.26, 7.56], [-0.01, 5.03, 8.39], [1.26, 5.03, 9.29], [-1.26, 1.26, 10.18], [-0.0, 6.29, 11.06], [0.0, 5.03, 11.95], [1.26, 5.03, 12.84], [-1.26, 1.26, 13.73], [0.0, 6.29, 14.62], [0.0, 5.03, 15.51], [1.26, 5.03, 16.4], [-1.26, 1.26, 17.28], [-2.52, 1.28, 18.15], [-0.02, 5.04, 18.98], [1.17, 5.02, 19.93], [-1.63, 1.25, 20.74], [-0.25, 6.29, 6.54], [-1.36, 1.26, 7.31], [1.25, 3.71, 41.48], [-0.18, 3.25, 39.76], [-2.36, 6.72, 39.75], [-1.27, 4.98, 38.43], [-0.02, 1.21, 38.43], [-3.15, 4.33, 37.0], [0.61, 5.63, 36.99], [1.25, 3.72, 35.58], [-2.53, 2.47, 35.58], [-0.64, 3.1, 34.17], [-1.9, 6.87, 34.17], [-1.27, 4.98, 32.75], [-0.01, 1.21, 32.75], [-3.16, 4.35, 31.33], [0.62, 5.61, 31.33], [1.25, 3.72, 29.91], [-2.53, 2.47, 29.91], [-0.64, 3.1, 28.5], [-1.9, 6.87, 28.5], [-1.25, 4.99, 27.05], [-0.03, 1.2, 27.12], [-3.22, 4.36, 25.71], [0.68, 5.61, 25.63], [1.26, 3.68, 24.21], [-2.58, 2.49, 24.28], [-0.87, 3.51, 22.83], [-1.72, 6.43, 22.7], [-0.19, 1.16, 22.17]], "largest_force_eV_per_A": 0.166}, "spins_of_the_dangling_bonds": ["from a start with 2 µB on any atom with only two neighbours, and in our DFT code's spheres, the 5 atoms with dangling bonds on C's joining face keep 0.16 to 0.64 µB, of both signs, when it's bare, and 0.02 to 0.34 µB in the joined cell, which started with parallel spins", "spin on the dangling bonds of its joining face lowers C's bare slab by 0.16 J/m², once it's relaxed again", "starting the dangling bonds with spin lowers the joined cell by 0.24 J/m², once it's relaxed again"], "notes_on_the_results": {"warnings": ["Alone, the slab of C has states deep in its gap, as a face that isn't fully reconstructed does. Its bare levels, the dipole and the work may therefore be far from a real surface's, and so may the line-up where the crystals hardly bond.", "ZnSe's bare levels, and so the dipole, are those of its partly filled plane, and may be far from a real surface's. So may the line-up, where the crystals hardly bond.", "The dangling bonds' spins were started only in the collinear ways that the method names, on structures that were found without them. r²SCAN often favours magnetism too much, and the real face may have none.", "The bare face of C has an atom with only two neighbours. Such an atom's two spins can lie parallel or paired at nearly the same energy, with quite different levels.", "DFT also relaxed another pair of endings, which ranked 0.45 J/m² behind before those spins were tried. That is more than the spins are likely to make up, so it wasn't run with them, and its values aren't given."], "why_null": "Values of bare_ionisation_energy_eV, bare_electron_affinity_eV, work_of_separation_J_per_m2 and interface_dipole_eV that aren't known to be sound are left out."}, "run_times": ["structure search with the learned potential PET-MAD and D3 (118 atoms): 413 s on 16 vCPUs (AMD EPYC).", "r²SCAN+rVV10 potentials and edges of a bulk crystal in our DFT code, 2 runs (2 atoms): 5 to 7 s each on 16 vCPUs (AMD EPYC, Intel Xeon).", "HSE06 band edges of a bulk crystal in our DFT code, 2 runs (2 atoms): 4 to 6 s each on 16 vCPUs (AMD EPYC).", "r²SCAN+rVV10 relaxation of a slab in our DFT code, 6 runs (28 to 118 atoms): 23 to 2,485 s each on 16 vCPUs (AMD EPYC, Intel Xeon).", "r²SCAN+rVV10 single point of a slab in our DFT code, 5 runs (28 to 118 atoms): 16 to 63 s each on 16 vCPUs (AMD EPYC).", "r²SCAN+rVV10 single point of a slab, from further starts of its spins, in our DFT code, 7 runs (90 to 118 atoms): 39 to 227 s each on 16 vCPUs (AMD EPYC, Intel Xeon).", "r²SCAN+rVV10 relaxation of a slab, from further starts of its spins, in our DFT code, 7 runs (90 to 118 atoms): 279 to 3,664 s each on 16 vCPUs (AMD EPYC, Intel Xeon).", "HSE06 band edges of C, at listed points and over the zone, in our DFT code (2 atoms): 6 s on 16 vCPUs (AMD EPYC).", "HSE06 band edges of ZnSe, at listed points and over the zone, in our DFT code (2 atoms): 10 s on 16 vCPUs (Intel Xeon)."]}